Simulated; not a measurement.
{"property": "local vibrational modes of a defect", "host": "In₀.₅Ga₀.₅As, with In and Ga in alternate (001) planes (the real alloy is mostly random)", "formula": "InGaAs2", "defect": "C on a site of As paired with Te on a site of As", "symbol": "C_As–Te_As", "charge": "0", "space_group_of_the_host": "P-4m2", "series": ["Local modes of C on a site of As paired with another defect, in In₀.₅Ga₀.₅As, with In and Ga in alternate (001) planes (the real alloy is mostly random)", "Local modes of C_As–Te_As in In₀.₅Ga₀.₅As, with In and Ga in alternate (001) planes (the real alloy is mostly random), by charge", "Local modes of C_As–Te_As(0) across hosts"], "method": "Every value is calculated by DFT, and not measured, in the plane-wave PAW program VASP 6.6.1, and is in the meta-GGA r²SCAN unless it's under another method's name. The cell has 64 sites, on the lattice of r²SCAN in our DFT code, with a shifted 2×2×2 k-mesh, a cutoff of 500 eV and the PAW files As_GW, C_GW_new, Ga_d_GW, In_d and Te_GW. Each run began with a rough one in PBEsol. The form and spin that it starts from were the lowest at this charge in HSE06, in a search of many sites, shapes and spins in our DFT code, on an earlier build, in which this charge is stable for some Fermi levels. That leaves out states whose carrier spreads into the host's bands. Such a search misses a lower form in about 4% of cases. r²SCAN relaxed that start, and moved the light atom (C#1) by ±0.02 Å along three axes. The other force constants began as the perfect supercell's in r²SCAN, with guessed springs for new bonds. Those that a local mode needs were then calculated, by further moves along it, until at least 95% of it lay along calculated moves. That analysis is by our own code. To compare methods, r²SCAN, the screened hybrid HSE06 and the GGAs PBEsol and RPBE were each set to relax the defect in a cell of 64 sites with one k-point, and to move it there along the highest of those modes, up to three (only the highest of a degenerate set), allowing for a small change in their shape. All keep that one lattice. Each method's own would change its values. There is no dispersion term, spin–orbit coupling, temperature or zero-point expansion of the lattice.", "lab_check": "For modes of heavier atoms, r²SCAN passed a check against 45 measured lines in semiconductors, with none in an oxide. It found no mode for one. Its harmonic values of the rest were 2.0% off on average and 9% at worst, and its changes between defects in one host were 8% off, with the right sign in 269 of the 270 that were over 3%. HSE06 was about 2% off, and PBEsol and RPBE 3 to 4% too low. Over both H and heavier atoms, 45 isotope shifts were 4.6% off. Most of the measured lines were read in abstracts, reviews and tables, and no mode in a gap of the host's bands was among them.", "known_error": "No larger cell was tried in this host. In silicon, a cell of this size with this k-mesh mostly gave wavenumbers up to 3% lower than one of 216 sites, and another structure for H beside Pt or Ag. Harder PAW files at 950 eV changed 115 defects' modes by 0.5% on average and 7% at most. Moving every atom changed three defects' by at most 0.2%. A mode near a band's edge can count as local in one cell and not in another, and one can be missed if it's weakly localised, above all in a gap, or if it lies mostly on a displaced neighbour. Under 1,000 cm⁻¹ HSE06's values, which come from its forces, are now and then rough. ", "definitions": "A local mode here lies outside the perfect crystal's phonon bands (over 1% above their top, or in a gap and 2.5% clear of them), and has at least 30% of its kinetic energy on the light atoms and their neighbours. The defect's other atoms may have modes of their own, which are given apart, and only where they were calculated and lie over 2% above the bands. The point group is that of the atoms within about 3 Å of the defect, to 0.05 Å. Modes that it makes degenerate are given as one, at their mean, since the cell's shape and its k-points can split them, and can lower the point group too. Wavenumbers are harmonic unless they're called anharmonic, and are for each element's commonest isotope. Whether a mode shows in infrared absorption or Raman scattering isn't calculated. A light atom's force constants and own wavenumbers are with every other atom held, along its three principal axes, and aren't lines of a spectrum. Its quartiles are those of the wavenumbers among which its kinetic energy along that axis is shared once all atoms move. Inside the host's bands these are rough, since they rest mostly on the perfect crystal's force constants, and are no sharp lines. A small v is a vacancy.", "notes": ["The perfect host's force constants were partly calculated with the PAW file In_d_GW in place of In_d."], "structure_in_r²SCAN": {"shape": "One C lies on a 4-fold site of As, with 2 Ga at 2.01 to 2.05 Å and 2 In at 2.25 Å. One Te lies on a 4-fold site of As, with 2 Ga at 2.75 to 2.86 Å and 2 In at 2.83 Å. Those two atoms are 4.15 Å apart.", "point_group": "Cs", "atoms_Å": {"C#1": "0.000 0.000 0.000", "Ga#2": "-1.583 0.000 1.247", "Ga#3": "1.707 0.000 1.130", "In#4": "-0.040 -1.787 -1.363", "In#5": "-0.039 1.787 -1.363", "Te#6": "-4.149 0.000 -0.007"}, "largest_force_left_eV/Å": 0.007}, "electrons_in_r²SCAN": {"net_spin_μB": 0, "least_gap_within_one_spin_at_the_k_point_eV": 1.35, "energies_of_other_net_spins_above_it_unrelaxed_with_64_sites_and_one_k_point_eV": {"2 μB": 1.31}}, "top_of_the_host's_phonon_bands_in_r²SCAN": "267 cm⁻¹, from the force constants of a perfect cell of 216 sites. Those lack the long-range field of the longest longitudinal optical waves, which may lie higher, or in a gap. Without that field a gap among the optical bands can also close, and a mode in it then isn't listed.", "local_modes": [{"r²SCAN_wavenumber_cm⁻¹": 574, "degeneracy": 1, "lies": "115% above the host's phonon bands", "motion": "It mainly stretches Ga#2–C#1.", "shares_of_its_kinetic_energy": {"C#1": 0.93, "Ga#2": 0.06}, "moves_for_a_longest_of_1": {"C#1": "0.76 0.00 -0.65", "Ga#2": "-0.08 0.00 0.07"}, "changes_of_bonds_with_those_moves": {"C#1–Ga#2": 1.1, "C#1–Ga#3": -0.3, "C#1–In#5": -0.39, "C#1–In#4": -0.4}, "direction_of_C#1's_move": "50° from the c axis", "isotopes_in_r²SCAN": [{"change": "¹³C in place of ¹²C at C#1", "wavenumber_cm⁻¹": 553, "shift_cm⁻¹": -21.0}], "by_method_with_64_sites_and_one_k_point_cm⁻¹": {"r²SCAN": 583, "HSE06": 589, "PBEsol": 573, "RPBE": 577}, "methods'_range_as_%_of_their_mean": 2.8}, {"r²SCAN_wavenumber_cm⁻¹": 543, "degeneracy": 1, "lies": "103% above the host's phonon bands", "motion": "It mainly stretches Ga#3–C#1.", "shares_of_its_kinetic_energy": {"C#1": 0.94, "Ga#3": 0.05}, "moves_for_a_longest_of_1": {"C#1": "-0.64 0.00 -0.77", "Ga#3": "0.08 0.00 0.05"}, "changes_of_bonds_with_those_moves": {"C#1–Ga#3": 1.05, "C#1–In#5": -0.5, "C#1–In#4": -0.5}, "direction_of_C#1's_move": "40° from the c axis", "isotopes_in_r²SCAN": [{"change": "¹³C in place of ¹²C at C#1", "wavenumber_cm⁻¹": 523, "shift_cm⁻¹": -20.0}], "by_method_with_64_sites_and_one_k_point_cm⁻¹": {"r²SCAN": 548, "HSE06": 559, "PBEsol": 542, "RPBE": 545}, "methods'_range_as_%_of_their_mean": 3.1}, {"r²SCAN_wavenumber_cm⁻¹": 516, "degeneracy": 1, "lies": "93% above the host's phonon bands", "shares_of_its_kinetic_energy": {"C#1": 0.96}, "moves_for_a_longest_of_1": {"C#1": "0.00 1.00 0.00"}, "changes_of_bonds_with_those_moves": {"C#1–In#5": -0.84, "C#1–In#4": 0.84}, "direction_of_C#1's_move": "90° from the c axis", "isotopes_in_r²SCAN": [{"change": "¹³C in place of ¹²C at C#1", "wavenumber_cm⁻¹": 496, "shift_cm⁻¹": -19.4}], "by_method_with_64_sites_and_one_k_point_cm⁻¹": {"r²SCAN": 504, "HSE06": 520, "PBEsol": 496, "RPBE": 506}, "methods'_range_as_%_of_their_mean": 4.7}], "light_atoms_in_r²SCAN": [{"atom": "C#1", "neighbours_Å": {"Ga#2": 2.015, "Ga#3": 2.047, "In#5": 2.248, "In#4": 2.248}, "principal_axes": [{"axis": "-0.73 0.00 0.68", "force_constant_eV/Å²": 13.6, "own_wavenumber_cm⁻¹": 556, "quartiles_cm⁻¹": [570, 570, 570]}, {"axis": "0.68 0.00 0.73", "force_constant_eV/Å²": 12.3, "own_wavenumber_cm⁻¹": 527, "quartiles_cm⁻¹": [540, 540, 540]}, {"axis": "0.00 -1.00 0.00", "force_constant_eV/Å²": 11.3, "own_wavenumber_cm⁻¹": 505, "quartiles_cm⁻¹": [520, 520, 520]}]}], "bonds_by_method_with_64_sites_and_one_k_point_Å": {"mean from C#1 to Ga#2 and Ga#3": {"r²SCAN": 2.029, "HSE06": 2.027, "PBEsol": 2.021, "RPBE": 2.027}}, "host_crystal": {"primitive_cell_Å": ["4.1530 0.0000 0.0000", "0.0000 4.1530 0.0000", "0.0000 0.0000 5.9224"], "supercell_matrices": {"64 sites": [[2, -2, 0], [2, 2, 0], [0, 0, 2]]}}, "run_times": ["r²SCAN relaxation, force constants and local modes, in VASP, in the small cell, on a 2×2×2 k-mesh (64 atoms): 4,826 s on 32 vCPUs (AMD EPYC).", "r²SCAN relaxation and displacements, in VASP, in the small cell (64 atoms): 1,450 s on 16 vCPUs (AMD EPYC).", "HSE06 relaxation and displacements, in VASP, in the small cell (64 atoms): 2,821 s on 32 vCPUs (Intel Xeon).", "PBEsol relaxation and displacements, in VASP, in the small cell (64 atoms): 645 s on 16 vCPUs (AMD EPYC).", "RPBE relaxation and displacements, in VASP, in the small cell (64 atoms): 528 s on 16 vCPUs (AMD EPYC).", "r²SCAN single point at another spin, in VASP, in the small cell (64 atoms): 120 s on 32 vCPUs (AMD EPYC)."]}